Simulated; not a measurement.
{"formula": "Tl2SrNb6Cl18", "space_group": "R-3", "property": "orbital make-up of the electronic states", "method": {"name": "r²SCAN, with Löwdin's projections of the states", "program": "our DFT code", "known_error": "In our tests on 61 crystals, our DFT code and VASP agreed within 0.05 eV on a centre and 1 point on a share nine times in ten, but another choice of orbitals often changes a share by 10 to 60% of itself, and typically moves a centre by 0.1 eV, or by 0.3 for an early metal's d and 0.7 for a metal's p."}, "notes": ["Our DFT code projects the states on free atoms' orbitals, made orthogonal by Löwdin's method, and our own script averages over energy, so counts and shares are approximate.", "A shell's centre is the mean energy of the middle 80% of its filled states, over all its element's atoms, and its marks are the means around their 10% and 90% points. Its count includes its share of the bonds, so a formally empty shell has one too.", "Energies are from the valence-band top, and states are counted down to −17 eV. A shell may have gaps between its marks, so its centre is a mean and needn't be a level. Weight in a distant band can pull a mark far out, and the centre too.", "The shares of the highest filled and the lowest empty state are means over any states that are degenerate with them. Those within 0.3 eV can differ, since a flatter band nearby can outweigh that state.", "The rest of the states lies in shells that aren't named, such as most elements' outer s, or in no orbital, as between the atoms. Most metals' empty p shells aren't projected on, so their neighbours' counts and shares take in part of that weight.", "The empty d shell of Sr is projected on for the shares, and not for the counts.", "The d shell of Sr is wide enough to take in part of the neighbours' states, so its weight in the filled states can be too high.", "These states are calculated without spin–orbit coupling, which would split Tl 6p."], "structure": {"cell": {"a": 9.402, "c": 26.161}, "sites": [["Tl", "6c", 0, 0, 0.2783], ["Sr", "3a", 0, 0, 0], ["Nb", "18f", 0.0292, 0.1924, 0.5455], ["Cl", "18f", 0.0344, 0.2255, 0.392], ["Cl", "18f", 0.0417, 0.2749, 0.937], ["Cl", "18f", 0.0724, 0.2484, 0.1666]], "relaxed_in": "r²SCAN", "starting_structure": "a guess, made by putting other elements into another crystal's structure, and relaxing or resizing it with learned potentials"}, "values": {"filled_shells": {"Tl 6s": {"electrons_per_atom": 2.0, "centre_eV": -5.21, "lower_mark_eV": -6.7, "upper_mark_eV": -2.9}, "Tl 6p": {"electrons_per_atom": 0.6, "centre_eV": null, "lower_mark_eV": null, "upper_mark_eV": -1.6}, "Nb 4d": {"electrons_per_atom": 3.8, "centre_eV": -3.18, "lower_mark_eV": -7.0, "upper_mark_eV": -1.0}, "Cl 3p": {"electrons_per_atom": 5.4, "centre_eV": -4.38, "lower_mark_eV": -6.1, "upper_mark_eV": -2.7}}, "shares_within_0.3_eV_of_the_valence_band_top_percent": {"Nb 4d": 62, "Cl 3p": 30, "Tl 6p": 4, "the rest": 4}, "shares_within_0.3_eV_of_the_conduction_band_bottom_percent": {"Nb 4d": 81, "Cl 3p": 14, "Tl 6p": 2, "the rest": 3}, "shares_of_the_highest_filled_state_percent": {"Nb 4d": 61, "Cl 3p": 34, "Tl 6s": 1, "the rest": 4}, "shares_of_the_lowest_empty_state_percent": {"Nb 4d": 79, "Cl 3p": 10, "Tl 6p": 8, "the rest": 3}}, "ground_state": {"method": "r²SCAN", "program": "our DFT code", "energy_above_hull_meV_per_atom": 0, "magnetic_order": "none"}, "notes_on_the_results": {"notes": ["Part of Tl 6p lies far down, among the s bands, which pull its lower mark down to −15.5 eV, and can pull its centre too, which comes out at −5.53 eV, so neither is given as a value.", "The remaining notes are on the crystal's structure and ground state.", "At its size, the gap in r²SCAN is typically 20 to 40% too narrow, by our tests, and can be under half the real one."]}, "run_times": {"this_property": ["Our DFT code, r²SCAN single point with density of states, 2 runs (27 atoms, 4×4×4 k-mesh, 7×7×7 k-mesh for the density of states): 25 to 90 s each on 16 vCPUs.", "Of these, the runs added for the analysis of the shells (methods run: r²SCAN) used 24 vCPU-minutes.", "Of these, the runs added for the analysis of the band edges (methods run: r²SCAN) used 6.7 vCPU-minutes.", "A calculation may also rest on runs that weren't added for it."]}}